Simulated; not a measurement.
{"formula": "K3Po2S", "space_group": "P-62m", "property": "Bader charges", "method": {"name": "r²SCAN+rVV10, with Bader's analysis of the density", "program": "our DFT code", "known_error": "In our tests on over 100 crystals, our DFT code's and VASP's mean charges of an element differed by 0.01 e in the median, and by about 0.3 e at most, in perchlorates, where our DFT code's match a calculation with all the electrons."}, "notes": ["A Bader charge is not an oxidation state: in a salt it's usually smaller, and in an alloy it also counts how the atoms share the space.", "Our own script averages the atoms' charges, and gives any maximum of the density on a bond between two like atoms of a non-metal or metalloid to those atoms.", "Electrons between the atoms, as in an electride, count as an atom's unless the density has a maximum there.", "The values leave out spin–orbit coupling.", "The remaining notes are on the crystal's structure and ground state.", "Nearly all the compounds of Po from which the hull is built are copies of like elements' compounds, so a missing competing phase is likelier than usual."], "values": {"mean_charges_e": {"K": 0.79, "Po": -0.78, "S": -0.82}, "mean_basin_volumes_Å3": {"K": 24.0, "Po": 59.3, "S": 39.8}}, "structure": {"cell": {"a": 9.232, "c": 6.418}, "sites": [["K", "3f", 0.2893, 0, 0], ["K", "3g", 0.6821, 0, 0.5], ["Po", "4h", "1/3", "2/3", 0.2468], ["S", "2e", 0, 0, 0.3326]], "relaxed_in": "r²SCAN+rVV10", "starting_structure": "a guess, made by putting other elements into another crystal's structure, with its cell estimated from like compounds, by learned potentials and a fit to DFT's volumes"}, "ground_state": {"method": "r²SCAN+rVV10", "program": "our DFT code", "energy_above_hull_meV_per_atom": 49, "magnetic_order": "none"}, "notes_on_the_results": {"notes": ["The basins leave out 3% of the cell, where the density is under 0.001 electrons per bohr³.", "The remaining notes are on the crystal's structure and ground state.", "Spin–orbit coupling takes the ground state's density of states at the Fermi level from 0.42 to 0.28 per eV per atom."]}, "run_times": {"this_property": ["Our DFT code, r²SCAN+rVV10 single point with Bader charges (12 atoms, 288 k-points): 38 s on 16 vCPUs (Intel Xeon)."]}}